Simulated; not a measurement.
{"series": "Reactions of Pt(MeCp)(CH3)3 in the gas: abstraction at C–H", "what_changes": "the other molecule", "about": "These values are gathered from the members' own records, and the series may have further members that aren't given here. A pair of members is compared in the methods that have both. The methods disagree on it if two put it in opposite orders, each by more than any stated margin, and it's otherwise too close to tell if one is within that margin. Signs are counted likewise. A percentage is null where the mean size is within the margin. Agreement between methods doesn't show that they're right.", "quantities": [{"quantity": "the reaction's enthalpy at 298 K, in kJ/mol", "methods_and_checks": ["Single points in def2-TZVPD in PySCF, on ωB97X-D3(BJ) structures (or in a few cases ωB97X-V's) that the learned potential OrbMol-v2 proposed, with harmonic thermal terms. Each is one reaction of free molecules in the gas, which was listed by rule, and the pair may react faster in another way. Against measurements on small molecules, ωB97M-V missed three of our five marks. Its reaction enthalpies are off by 7 kJ/mol on average (8%) in 27 cases with no transition metal, which passed, and by 20 (24%) in 14 with one, which missed. Its 16 rates of abstraction are off threefold on average, which passed. Its 12 other rates are off twentyfold, and their changes between like cases by 106%, which missed. The worst are its only two of transition metals: Ti(NMe2)4 with NH3 is ten million times too slow, for no known reason, and Fe(CO)4 with H2, which changes spin, 20,000 times too fast. Its 20 activation energies are off by 7 kJ/mol (42%), which missed. In that order CCSD(T), which lacks that Ti case, is off by 6%, 16%, elevenfold, eightfold and 21%. Four more cases have no calculated rate. Nearly all the rates are of silanes and germanes, and none is of Mo, W, Ru, Rh or Ir, nor of an exchange between centres, a silylation, an addition to an oxo or a transfer of O."], "members": [{"member": "Pt(MeCp)(CH3)3 + Br → Pt(MeCp)(CH2)(CH3)2 + HBr (MeCp is methylcyclopentadienyl, C6H7)", "ωB97M-V": 59.2, "PW6B95-D3(BJ)": 51.7, "PBE0-D3(BJ)": 44.5, "r²SCAN-D4": 29.7}, {"member": "Pt(MeCp)(CH3)3 + Br → Pt(cyclo[C(CH2)CHCHCHCH])(CH3)3 + HBr (MeCp is methylcyclopentadienyl, C6H7)", "ωB97M-V": 28.8, "PW6B95-D3(BJ)": 15.5, "PBE0-D3(BJ)": 12.4, "r²SCAN-D4": -4.2}, {"member": "Pt(MeCp)(CH3)3 + CF3 → Pt(MeCp)(CH2)(CH3)2 + CHF3 (MeCp is methylcyclopentadienyl, C6H7)", "ωB97M-V": -27.8, "PW6B95-D3(BJ)": -22.3, "PBE0-D3(BJ)": -23.0, "r²SCAN-D4": -25.8}, {"member": "Pt(MeCp)(CH3)3 + CF3 → Pt(cyclo[C(CH2)CHCHCHCH])(CH3)3 + CHF3 (MeCp is methylcyclopentadienyl, C6H7)", "ωB97M-V": -58.1, "PW6B95-D3(BJ)": -58.5, "PBE0-D3(BJ)": -55.2, "r²SCAN-D4": -59.7}, {"member": "Pt(MeCp)(CH3)3 + CH3 → Pt(MeCp)(CH2)(CH3)2 + CH4 (MeCp is methylcyclopentadienyl, C6H7)", "ωB97M-V": -21.4, "PW6B95-D3(BJ)": -25.9, "PBE0-D3(BJ)": -24.2, "r²SCAN-D4": -25.2}, {"member": "Pt(MeCp)(CH3)3 + CH3 → Pt(cyclo[C(CH2)CHCHCHCH])(CH3)3 + CH4 (MeCp is methylcyclopentadienyl, C6H7)", "ωB97M-V": -51.7, "PW6B95-D3(BJ)": -62.1, "PBE0-D3(BJ)": -56.4, "r²SCAN-D4": -59.2}, {"member": "Pt(MeCp)(CH3)3 + Cl → Pt(MeCp)(CH2)(CH3)2 + HCl (MeCp is methylcyclopentadienyl, C6H7)", "note": "Its own record has doubts.", "ωB97M-V": -13.9, "PW6B95-D3(BJ)": -15.5, "PBE0-D3(BJ)": -20.8, "r²SCAN-D4": -33.4}, {"member": "Pt(MeCp)(CH3)3 + Cl → Pt(cyclo[C(CH2)CHCHCHCH])(CH3)3 + HCl (MeCp is methylcyclopentadienyl, C6H7)", "ωB97M-V": -44.2, "PW6B95-D3(BJ)": -51.6, "PBE0-D3(BJ)": -52.9, "r²SCAN-D4": -67.3}, {"member": "Pt(MeCp)(CH3)3 + F → Pt(MeCp)(CH2)(CH3)2 + HF (MeCp is methylcyclopentadienyl, C6H7)", "ωB97M-V": -143.2, "PW6B95-D3(BJ)": -145.2, "PBE0-D3(BJ)": -146.8, "r²SCAN-D4": -160.6}, {"member": "Pt(MeCp)(CH3)3 + F → Pt(cyclo[C(CH2)CHCHCHCH])(CH3)3 + HF (MeCp is methylcyclopentadienyl, C6H7)", "ωB97M-V": -173.6, "PW6B95-D3(BJ)": -181.3, "PBE0-D3(BJ)": -179.0, "r²SCAN-D4": -194.5}, {"member": "Pt(MeCp)(CH3)3 + H → Pt(MeCp)(CH2)(CH3)2 + H2 (MeCp is methylcyclopentadienyl, C6H7)", "ωB97M-V": -13.8, "PW6B95-D3(BJ)": -17.7, "PBE0-D3(BJ)": -13.1, "r²SCAN-D4": -34.0}, {"member": "Pt(MeCp)(CH3)3 + H → Pt(cyclo[C(CH2)CHCHCHCH])(CH3)3 + H2 (MeCp is methylcyclopentadienyl, C6H7)", "ωB97M-V": -44.1, "PW6B95-D3(BJ)": -53.9, "PBE0-D3(BJ)": -45.3, "r²SCAN-D4": -68.0}, {"member": "Pt(MeCp)(CH3)3 + NH2 → Pt(MeCp)(CH2)(CH3)2 + NH3 (MeCp is methylcyclopentadienyl, C6H7)", "ωB97M-V": -29.8, "PW6B95-D3(BJ)": -31.0, "PBE0-D3(BJ)": -32.7, "r²SCAN-D4": -35.4}, {"member": "Pt(MeCp)(CH3)3 + NH2 → Pt(cyclo[C(CH2)CHCHCHCH])(CH3)3 + NH3 (MeCp is methylcyclopentadienyl, C6H7)", "ωB97M-V": -60.1, "PW6B95-D3(BJ)": -67.2, "PBE0-D3(BJ)": -64.9, "r²SCAN-D4": -69.3}, {"member": "Pt(MeCp)(CH3)3 + O → Pt(MeCp)(CH2)(CH3)2 + OH (MeCp is methylcyclopentadienyl, C6H7) (O as a triplet)", "ωB97M-V": -12.4, "PW6B95-D3(BJ)": -12.7, "PBE0-D3(BJ)": -20.7, "r²SCAN-D4": -40.2}, {"member": "Pt(MeCp)(CH3)3 + O → Pt(cyclo[C(CH2)CHCHCHCH])(CH3)3 + OH (MeCp is methylcyclopentadienyl, C6H7) (O as a triplet)", "note": "Its own record has doubts.", "ωB97M-V": -42.7, "PW6B95-D3(BJ)": -48.9, "PBE0-D3(BJ)": -52.8, "r²SCAN-D4": -74.1}, {"member": "Pt(MeCp)(CH3)3 + OH → Pt(MeCp)(CH2)(CH3)2 + H2O (MeCp is methylcyclopentadienyl, C6H7)", "ωB97M-V": -72.3, "PW6B95-D3(BJ)": -73.1, "PBE0-D3(BJ)": -76.0, "r²SCAN-D4": -83.6}, {"member": "Pt(MeCp)(CH3)3 + OH → Pt(cyclo[C(CH2)CHCHCHCH])(CH3)3 + H2O (MeCp is methylcyclopentadienyl, C6H7)", "ωB97M-V": -102.6, "PW6B95-D3(BJ)": -109.3, "PBE0-D3(BJ)": -108.1, "r²SCAN-D4": -117.6}], "agreement": {"margin": 4.0, "all methods": {"on_each_member's_sign": {"agree": 17, "disagree": 1}, "on_each_pair's_order": {"agree": 125, "disagree": 16, "too_close_to_tell": 12}}, "PW6B95-D3(BJ) against ωB97M-V": {"on_each_member's_sign": {"agree": 18, "disagree": 0}, "on_each_pair's_order": {"agree": 143, "disagree": 0, "too_close_to_tell": 10}, "mean_difference": -4.74, "mean_absolute_difference_as_percent_of_the_mean_size": 9.6, "mean_absolute_difference_in_changes_between_members_as_percent_of_their_mean_size": 8.7}, "PBE0-D3(BJ) against ωB97M-V": {"on_each_member's_sign": {"agree": 18, "disagree": 0}, "on_each_pair's_order": {"agree": 135, "disagree": 0, "too_close_to_tell": 18}, "mean_difference": -5.07, "mean_absolute_difference_as_percent_of_the_mean_size": 10.8, "mean_absolute_difference_in_changes_between_members_as_percent_of_their_mean_size": 10.2}, "r²SCAN-D4 against ωB97M-V": {"on_each_member's_sign": {"agree": 17, "disagree": 1}, "on_each_pair's_order": {"agree": 125, "disagree": 14, "too_close_to_tell": 14}, "mean_difference": -16.6, "mean_absolute_difference_as_percent_of_the_mean_size": 30.3, "mean_absolute_difference_in_changes_between_members_as_percent_of_their_mean_size": 21.0}}}, {"quantity": "the enthalpy of the fastest path's highest saddle over the free reactants at 298 K, in kJ/mol", "methods_and_checks": ["Single points in def2-TZVPD in PySCF, on ωB97X-D3(BJ) structures (or in a few cases ωB97X-V's) that the learned potential OrbMol-v2 proposed, with harmonic thermal terms. Each is one reaction of free molecules in the gas, which was listed by rule, and the pair may react faster in another way. Against measurements on small molecules, ωB97M-V missed three of our five marks. Its reaction enthalpies are off by 7 kJ/mol on average (8%) in 27 cases with no transition metal, which passed, and by 20 (24%) in 14 with one, which missed. Its 16 rates of abstraction are off threefold on average, which passed. Its 12 other rates are off twentyfold, and their changes between like cases by 106%, which missed. The worst are its only two of transition metals: Ti(NMe2)4 with NH3 is ten million times too slow, for no known reason, and Fe(CO)4 with H2, which changes spin, 20,000 times too fast. Its 20 activation energies are off by 7 kJ/mol (42%), which missed. In that order CCSD(T), which lacks that Ti case, is off by 6%, 16%, elevenfold, eightfold and 21%. Four more cases have no calculated rate. Nearly all the rates are of silanes and germanes, and none is of Mo, W, Ru, Rh or Ir, nor of an exchange between centres, a silylation, an addition to an oxo or a transfer of O."], "members": [{"member": "Pt(MeCp)(CH3)3 + Br → Pt(cyclo[C(CH2)CHCHCHCH])(CH3)3 + HBr (MeCp is methylcyclopentadienyl, C6H7)", "ωB97M-V": 19.1, "PW6B95-D3(BJ)": -2.6, "PBE0-D3(BJ)": -14.8, "r²SCAN-D4": -33.1}, {"member": "Pt(MeCp)(CH3)3 + CF3 → Pt(MeCp)(CH2)(CH3)2 + CHF3 (MeCp is methylcyclopentadienyl, C6H7)", "ωB97M-V": 15.6, "PW6B95-D3(BJ)": 13.4, "PBE0-D3(BJ)": 8.4, "r²SCAN-D4": 2.0}, {"member": "Pt(MeCp)(CH3)3 + CF3 → Pt(cyclo[C(CH2)CHCHCHCH])(CH3)3 + CHF3 (MeCp is methylcyclopentadienyl, C6H7)", "ωB97M-V": 26.8, "PW6B95-D3(BJ)": 22.0, "PBE0-D3(BJ)": 15.6, "r²SCAN-D4": 8.4}, {"member": "Pt(MeCp)(CH3)3 + CH3 → Pt(MeCp)(CH2)(CH3)2 + CH4 (MeCp is methylcyclopentadienyl, C6H7)", "ωB97M-V": 44.8, "PW6B95-D3(BJ)": 34.2, "PBE0-D3(BJ)": 29.5, "r²SCAN-D4": 29.3}, {"member": "Pt(MeCp)(CH3)3 + CH3 → Pt(cyclo[C(CH2)CHCHCHCH])(CH3)3 + CH4 (MeCp is methylcyclopentadienyl, C6H7)", "ωB97M-V": 42.7, "PW6B95-D3(BJ)": 30.9, "PBE0-D3(BJ)": 25.7, "r²SCAN-D4": 23.9}, {"member": "Pt(MeCp)(CH3)3 + Cl → Pt(MeCp)(CH2)(CH3)2 + HCl (MeCp is methylcyclopentadienyl, C6H7)", "note": "Its own record has doubts.", "ωB97M-V": -46.1, "PW6B95-D3(BJ)": -59.6, "PBE0-D3(BJ)": -70.9, "r²SCAN-D4": -86.0}, {"member": "Pt(MeCp)(CH3)3 + H → Pt(MeCp)(CH2)(CH3)2 + H2 (MeCp is methylcyclopentadienyl, C6H7)", "ωB97M-V": 26.9, "PW6B95-D3(BJ)": 18.4, "PBE0-D3(BJ)": 13.5, "r²SCAN-D4": -3.1}, {"member": "Pt(MeCp)(CH3)3 + H → Pt(cyclo[C(CH2)CHCHCHCH])(CH3)3 + H2 (MeCp is methylcyclopentadienyl, C6H7)", "ωB97M-V": 27.6, "PW6B95-D3(BJ)": 16.2, "PBE0-D3(BJ)": 12.5, "r²SCAN-D4": -5.7}, {"member": "Pt(MeCp)(CH3)3 + NH2 → Pt(MeCp)(CH2)(CH3)2 + NH3 (MeCp is methylcyclopentadienyl, C6H7)", "ωB97M-V": 19.7, "PW6B95-D3(BJ)": 10.9, "PBE0-D3(BJ)": 3.0, "r²SCAN-D4": -3.4}, {"member": "Pt(MeCp)(CH3)3 + NH2 → Pt(cyclo[C(CH2)CHCHCHCH])(CH3)3 + NH3 (MeCp is methylcyclopentadienyl, C6H7)", "ωB97M-V": 28.1, "PW6B95-D3(BJ)": 16.8, "PBE0-D3(BJ)": 9.3, "r²SCAN-D4": 0.7}, {"member": "Pt(MeCp)(CH3)3 + O → Pt(MeCp)(CH2)(CH3)2 + OH (MeCp is methylcyclopentadienyl, C6H7) (O as a triplet)", "ωB97M-V": -3.6, "PW6B95-D3(BJ)": -15.8, "PBE0-D3(BJ)": -23.2, "r²SCAN-D4": -47.5}, {"member": "Pt(MeCp)(CH3)3 + O → Pt(cyclo[C(CH2)CHCHCHCH])(CH3)3 + OH (MeCp is methylcyclopentadienyl, C6H7) (O as a triplet)", "note": "Its own record has doubts.", "ωB97M-V": 11.0, "PBE0-D3(BJ)": -13.3, "r²SCAN-D4": -40.5}, {"member": "Pt(MeCp)(CH3)3 + OH → Pt(cyclo[C(CH2)CHCHCHCH])(CH3)3 + H2O (MeCp is methylcyclopentadienyl, C6H7)", "ωB97M-V": -2.7, "PW6B95-D3(BJ)": -14.9, "PBE0-D3(BJ)": -18.4, "r²SCAN-D4": -33.0}], "agreement": {"margin": 4.0, "all methods": {"on_each_member's_sign": {"agree": 4, "disagree": 3, "too_close_to_tell": 6}, "on_each_pair's_order": {"agree": 59, "disagree": 4, "too_close_to_tell": 15}}, "PBE0-D3(BJ) against ωB97M-V": {"on_each_member's_sign": {"agree": 8, "disagree": 2, "too_close_to_tell": 3}, "on_each_pair's_order": {"agree": 64, "disagree": 1, "too_close_to_tell": 13}, "mean_difference": -17.9, "mean_absolute_difference_as_percent_of_the_mean_size": 74.0, "mean_absolute_difference_in_changes_between_members_as_percent_of_their_mean_size": 30.0}, "r²SCAN-D4 against ωB97M-V": {"on_each_member's_sign": {"agree": 4, "disagree": 3, "too_close_to_tell": 6}, "on_each_pair's_order": {"agree": 60, "disagree": 4, "too_close_to_tell": 14}, "mean_difference": -30.6, "mean_absolute_difference_as_percent_of_the_mean_size": 126.4, "mean_absolute_difference_in_changes_between_members_as_percent_of_their_mean_size": 61.2}, "PW6B95-D3(BJ) against ωB97M-V": {"on_each_member's_sign": {"agree": 9, "disagree": 0, "too_close_to_tell": 3}, "on_each_pair's_order": {"agree": 53, "disagree": 0, "too_close_to_tell": 13}, "mean_difference": -10.8, "mean_absolute_difference_as_percent_of_the_mean_size": 42.5, "mean_absolute_difference_in_changes_between_members_as_percent_of_their_mean_size": 19.7}}}]}